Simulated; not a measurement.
{"formula": "SrAl2C2", "space_group": "P-3m1", "property": "lattice thermal conductivity", "of": {"temperature_K": 600}, "method": {"name": "the phonons' Boltzmann equation with three-phonon, four-phonon and isotope scattering, and wave-like tunnelling between branches, on forces from r²SCAN", "program": "The DFT code, phono3py 4.13 and FourPhonon 1.3, with our own scripts for the force constants", "known_error": "In our test of r²SCAN near 300 K on 44 crystals that are bonded in three dimensions, it lay typically 13% above single crystals' measured values and 50% above polycrystals', and one in ten was off by a factor of 2."}, "notes": ["The crystal is taken as perfectly ordered, and any mixing of its elements on one kind of site, as in a solid solution, would usually lower the conductivity, and greatly if their masses differ widely.", "The conductivity is a mean over directions, for the perfect lattice as it is at 0 K, whether or not that survives to this temperature.", "The force constants were fitted to the forces in 114 randomly displaced supercells, with Born charges found by perturbation theory with r²SCAN.", "The strongest bonds set the cubic forces' share, which says little of a loosely held atom.", "The carriers' medians are weighted by the heat that each mode carries, and that of the free path needn't be the product of the other two. These medians follow whichever modes still carry the heat, so more scattering can raise them.", "Branches are counted from the lowest at each wavevector.", "The phonons' mesh has 2,601 wavevectors, and a listed mode's share of the heat is that of all its equivalent wavevectors together. The modes nearest Γ also stand for the longer waves that the mesh misses, so their shares, and those of the lowest frequencies, depend on the mesh.", "Tunnelling between branches is in the conductivity, and is left out of the shares of the heat and of the medians.", "Wavevectors q are in the reciprocal axes of the conventional cell."], "values": {"conductivity_W_per_m_K": 9.0, "conductivity_by_axis_W_per_m_K": {"a": 11, "b": 11, "c": 5.9}, "isotopically_pure_conductivity_W_per_m_K": 9.1, "conductivity_in_100_nm_grains_W_per_m_K": 6.1, "conductivity_by_axis_within_one_100_nm_grain_W_per_m_K": {"a": 7.6, "b": 7.6, "c": 3.1}, "frequency_below_which_heat_is_carried_in_100_nm_grains_cm-1": {"50%": 157, "90%": 381}, "percent_of_heat_by_the_lowest_three_branches_in_100_nm_grains": 52, "lattice_thermal_diffusivity_mm2_per_s": 3.3, "isochoric_heat_capacity_MJ_per_m3_K": 2.71, "heat_carriers": {"median_free_path_nm": 25, "median_speed_km_per_s": 4.1, "median_lifetime_ps": 6.7, "percent_of_heat_capacity_that_carries_half_the_heat": 1.0}, "frequency_below_which_heat_is_carried_cm-1": {"50%": 97, "90%": 340}, "percent_of_heat_by_frequency_cm-1": {"0 to 50": 20, "50 to 100": 31, "100 to 150": 13, "150 to 200": 9, "200 to 250": 9, "250 to 300": 5, "300 to 350": 4, "350 to 400": 4, "400 to 450": 2, "over 450": 4}, "percent_of_heat_by_branch": {"1": 16, "2": 22, "3": 28, "4": 11, "5": 6, "6": 4, "7 to 15": 13}, "modes_that_carry_the_most_heat": [{"branch": 3, "at": "q = (1/17, 0, 0)", "equivalent_wavevectors": 6, "frequency_cm-1": 53, "speed_km_per_s": 7.9, "lifetime_ps": 33, "percent_of_heat": 5.9}, {"branch": 2, "at": "q = (1/17, 0, 0)", "equivalent_wavevectors": 6, "frequency_cm-1": 33, "speed_km_per_s": 4.9, "lifetime_ps": 75, "percent_of_heat": 5.3}, {"branch": 3, "at": "q = (0, 0, 1/9)", "equivalent_wavevectors": 2, "frequency_cm-1": 46, "speed_km_per_s": 8.2, "lifetime_ps": 70, "percent_of_heat": 4.2}, {"branch": 3, "at": "q = (0, 1/17, 1/9)", "equivalent_wavevectors": 6, "frequency_cm-1": 70, "speed_km_per_s": 7.7, "lifetime_ps": 22, "percent_of_heat": 3.1}, {"branch": 1, "at": "q = (1/17, 0, 1/9)", "equivalent_wavevectors": 6, "frequency_cm-1": 44, "speed_km_per_s": 4.9, "lifetime_ps": 47, "percent_of_heat": 2.7}, {"branch": 2, "at": "q = (0, 1/17, 1/9)", "equivalent_wavevectors": 6, "frequency_cm-1": 44, "speed_km_per_s": 4.8, "lifetime_ps": 42, "percent_of_heat": 2.3}, {"branch": 3, "at": "q = (1/17, 0, 1/9)", "equivalent_wavevectors": 6, "frequency_cm-1": 67, "speed_km_per_s": 7.5, "lifetime_ps": 17, "percent_of_heat": 2.3}, {"branch": 1, "at": "q = (1/17, 0, 0)", "equivalent_wavevectors": 6, "frequency_cm-1": 33, "speed_km_per_s": 5.0, "lifetime_ps": 26, "percent_of_heat": 1.9}], "heat_capacity_weighted_anharmonic_linewidth_percent_of_frequency": 2.1, "cubic_forces_at_classical_thermal_displacements_percent_of_harmonic": 20, "four_phonon_percent_of_heat_carrying_phonons_scattering": 7, "tunnelling_percent_of_conductivity": 2}, "structure": {"cell": {"a": 3.519, "c": 6.584}, "sites": [["Sr", "1a", 0, 0, 0], ["Al", "2d", "1/3", "2/3", 0.3732], ["C", "2d", "1/3", "2/3", 0.6987]], "relaxed_in": "r²SCAN", "starting_structure": "a guess, made by putting other elements into another crystal's structure, and relaxing or resizing it with learned potentials"}, "ground_state": {"method": "r²SCAN", "program": "dft", "energy_above_hull_meV_per_atom": 0, "magnetic_order": "none"}, "notes_on_the_results": {"notes": ["The conductivity would be 8% higher without four-phonon scattering, and 1% lower in the relaxation-time approximation.", "Our own correction for the longest sound waves, which phono3py's mesh samples poorly, gives 12% of the conductivity.", "The grains' walls are taken to scatter every phonon. The conductivity in grains includes 0.19 W/(m K) of tunnelling, which was calculated again with the walls' scattering added to the modes' widths. The values by axis within one grain include tunnelling.", "By the fitted force constants, the lowest optical mode at Γ is 145 cm⁻¹, moving the atoms mostly perpendicular to c, with 47% of its kinetic energy on Sr, 38% on Al and 15% on C; and the lowest mode of the waves that double the cell, at A, is 98 cm⁻¹, moving the atoms mostly perpendicular to c, with 99% of its kinetic energy on Sr. A mode can be low because its atoms are heavy, so these shares needn't show which atom is held most loosely.", "A separate calculation of its harmonic spectrum, by frozen waves, found no imaginary mode at its own wavevectors.", "The remaining notes are on the crystal's structure and ground state.", "At its size, the gap in r²SCAN is typically 20 to 40% too narrow, by our tests, and can be under half the real one."]}, "run_times": {"this_property": ["Drawing of randomly displaced supercells: 1 s on 4 vCPUs (AMD EPYC).", "r²SCAN single point, 114 runs: from 8 s (20 atoms, 3×3×3 k-mesh) to 16 s (30 atoms, 18 k-points) on 4 vCPUs (AMD EPYC), summing to 22 min.", "r²SCAN single point, 4 runs (30 atoms, 36 k-points): 7 to 10 s each on 16 vCPUs (AMD EPYC), summing to 34 s.", "r²SCAN DFPT permittivity and Born charges with their ground state (5 atoms, 243 k-points, 1,125-point k-mesh for the density and further k-points of its own for the field's response): 30 s on 4 vCPUs (AMD EPYC).", "phono3py and FourPhonon, phonon Boltzmann transport with three-phonon scattering and randomly sampled four-phonon processes, after a fit of force constants to given forces (5 atoms, 2,601 three-phonon q-points): 2.5 min on 16 vCPUs (AMD EPYC).", "Together these used 2.3 vCPU-hours."]}}